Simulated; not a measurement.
{"material": "Fm-3m Cs₂TeBr₆(111) on Fd-3m Ge(111)", "family": "junctions of semiconductors and insulators", "design": {"substrate": "Ge", "film": "Cs2TeBr6", "fit": 1}, "method": "One abrupt interface between two stoichiometric slabs in vacuum, at 0 K, with the film strained to the substrate. Indices are on the axes of each space group's standard setting. Each crystal was relaxed beforehand in r²SCAN+rVV10 in VASP. The learned potential PET-MAD ranked its faces and endings, and with D3 chose the arrangement, and but for magnetic metals and some other magnets set the film's thinning and inner displacements and each slab's far face, which DFT holds as they are. r²SCAN+rVV10 in our DFT code (PAW, 480 eV, dipole correction) relaxed up to 6 Å on each side of the interface, and the same atoms of each slab alone, for up to three pairs of endings. The values are those of the pair with the highest work of separation less the cost of its two cuts, which is the potential's less what the bare slabs gain in DFT. Band edges are those of the unstrained bulk crystals in HSE06, plus any spin–orbit shift from r²SCAN in VASP, lined up by the atoms' potentials in each slab's middle, and followed to the interface along any field there.", "check_against_measurements": {"summary": "The valence offsets were compared with published measurements on 103 pairs, whatever face was measured, and the conduction offsets on 40, many of them derived from measured gaps. They were 0.91 and 0.93 eV off (root mean square). Half of the valence offsets were within 0.38 eV, but 19 missed by over 1 eV, and the worst by 3.9 eV. Sorted afterwards, those with a face that is said to be made neutral by a partly filled plane, or with a warning of a field, did no better than predicting no change, and those with a gap of over 6 eV were about 1.2 eV off. The work and the dipole are unchecked. About a fifth of the library was added after this comparison: most of its magnets, ordered alloys and semimetals, every crystal of over 24 atoms, and those with Pr, Nd or a noble gas.", "properties": {"valence offset": {"bar": "missed, with a mean error in a change of 0.92 eV, against a bar of 0.35 and 1.76 for predicting no change", "least_change_taken_as_resolved": "0.95 eV"}, "conduction offset": {"bar": "missed, with a mean error in a change of 0.70 eV, against a bar of 0.35 and 1.42 for predicting no change", "least_change_taken_as_resolved": "0.95 eV"}}}, "known_limit": "Our DFT code often warns that a k-mesh, which is shifted off Γ, lacks the crystal's symmetry. For 107 bulk crystals with that warning, the HSE06 gaps were within 0.1 eV of VASP's. Its effect on the slabs is untested.", "warnings": ["Nothing tests how far the two crystals would react in time, or whether this interface could be grown. Other faces, endings or oxygen contents can give very different values."], "caution": "Some of these results are doubtful; see the notes after them.", "substrate": {"formula": "Ge", "space_group": "Fd-3m", "lattice_lengths_A": [5.658, 5.658, 5.658], "face": "(111)", "cells_in_the_ending": 1, "outer_planes_before_relaxing": "Ge, Ge at 0.8 Å", "hse06_gap_eV": 0.67, "r2scan_rvv10_gap_without_spin_orbit_coupling_eV": 0.44, "spin_orbit_coupling_included": true, "bare_ionisation_energy_eV": 4.85, "bare_electron_affinity_eV": 4.18}, "film": {"formula": "Cs2TeBr6", "space_group": "Fm-3m", "lattice_lengths_A": [10.878, 10.878, 10.878], "face": "(111)", "cells_in_the_ending": 1, "outer_planes_before_relaxing": "CsBr₃, Te at 1.6 Å", "on_the_relaxed_bare_face": "each element's outermost atom lies at a depth of 0.0 Å for Br, 0.3 Å for Cs and 1.5 Å for Te", "note": "The lattice lengths are the unstrained crystal's, and the bare levels the strained film's.", "hse06_gap_eV": 2.44, "r2scan_rvv10_gap_without_spin_orbit_coupling_eV": 2.11, "spin_orbit_coupling_included": true, "bare_ionisation_energy_eV": 6.3, "bare_electron_affinity_eV": 3.87}, "fit": "1 cell of Cs₂TeBr₆(111) on 4 of Ge(111), with [1-10] along [10-1], in 55.4 Å² and 87 atoms; the film is strained by +4.0% and +4.0% in the plane and −2.2% along its normal", "values": {"valence_offset_eV": -1.62, "conduction_offset_eV": 0.15, "work_of_separation_J_per_m2": 0.78, "shortest_distance_across_A": 2.39, "interface_dipole_eV": -0.16, "alignment": "between types I and II, as the two conduction edges are nearly level"}, "standard_errors": {}, "definitions": {"valence_offset_eV": "The film's valence edge less the substrate's.", "conduction_offset_eV": "The film's conduction edge less the substrate's.", "work_of_separation_J_per_m2": "The energy to part the interface into two relaxed slabs, with the film still strained.", "shortest_distance_across_A": "The shortest distance between an atom of the substrate and one of the film.", "interface_dipole_eV": "How far joining raises the film's levels against the substrate's, from where a common vacuum level puts them."}, "search": ["the learned potential PET-MAD, with D3's dispersion, relaxed 32 placings, and has a work of separation of 0.78 J/m² for this one", "Ge ends, before relaxing and in one cell of its face, in Ge, Ge at 0.8 Å", "Cs₂TeBr₆ ends, before relaxing and in one cell of its face, in CsBr₃, Te at 1.6 Å", "the far face of Ge, away from the interface, is capped with hydrogen, which the count of atoms includes"], "other_endings": [], "bonding": "shortest distance across 2.39 Å (Br–Ge, the film's atom first); contacts within 1.17 times their covalent radii and 0.7 Å of both atoms' shortest: Br–Ge 5.4 per nm² at 2.39–2.46 Å, Cs–Ge 1.8 per nm² at 3.61 Å", "structure": {"cell_A": [[8.002, 0.0, 0.0], [-4.001, 6.93, 0.0], [0.0, 0.0, 56.0]], "symbols": "Ge Ge Ge Ge Ge Ge Ge Ge Ge Ge Ge Ge Ge Ge H Ge Ge Ge Ge Ge Ge Ge Ge Ge Ge Ge Ge Ge Ge H Ge Ge Ge Ge Ge Ge Ge Ge Ge Ge Ge Ge Ge Ge H Ge Ge Ge Ge Ge Ge Ge Ge Ge Ge Ge Ge Ge Ge H Cs Br Br Br Te Br Br Br Cs Cs Br Br Br Te Br Br Br Cs Cs Br Br Br Te Br Br Br Cs", "substrate_atoms": 60, "positions_from_the_learned_potential_A": [[2.01, 1.16, 8.96], [0.01, 2.31, 9.74], [0.01, 2.31, 12.18], [0.01, 0.0, 13.0], [0.0, 0.0, 15.45], [2.0, 1.15, 16.27], [2.0, 1.15, 18.72], [0.0, 2.31, 19.53], [0.0, 2.31, 21.98], [0.0, 0.0, 22.8], [-0.0, 0.01, 25.25], [1.99, 1.16, 26.08], [1.88, 1.23, 28.54], [0.01, 2.28, 29.81], [2.01, 1.16, 7.41], [0.01, 4.62, 8.96], [-1.99, 5.78, 9.74], [-1.99, 5.78, 12.18], [-1.99, 3.47, 13.0], [-2.0, 3.46, 15.45], [-0.0, 4.62, 16.27], [-0.0, 4.62, 18.72], [-2.0, 5.77, 19.53], [-2.0, 5.77, 21.98], [-2.0, 3.46, 22.8], [6.0, 3.46, 25.24], [-0.02, 4.61, 26.1], [0.0, 4.44, 28.56], [-1.96, 5.8, 29.2], [0.01, 4.62, 7.41], [6.01, 1.16, 8.96], [4.01, 2.31, 9.74], [4.01, 2.31, 12.18], [4.01, 0.0, 13.0], [4.0, 0.0, 15.45], [6.0, 1.15, 16.27], [6.0, 1.15, 18.72], [4.0, 2.31, 19.53], [4.0, 2.31, 21.98], [4.0, 0.0, 22.8], [-0.0, 6.92, 25.26], [6.0, 1.16, 26.09], [6.15, 1.21, 28.54], [4.02, 2.26, 29.2], [6.01, 1.16, 7.41], [4.01, 4.62, 8.96], [2.01, 5.78, 9.74], [2.01, 5.78, 12.18], [2.01, 3.47, 13.0], [2.0, 3.46, 15.45], [4.0, 4.62, 16.27], [4.0, 4.62, 18.72], [2.0, 5.77, 19.53], [2.0, 5.77, 21.98], [2.0, 3.46, 22.8], [1.98, 3.46, 25.25], [3.99, 4.62, 26.07], [4.0, 4.62, 28.51], [1.95, 5.78, 29.23], [4.01, 4.62, 7.41], [2.26, 1.31, 48.33], [0.19, 4.77, 48.58], [4.28, 4.75, 48.58], [6.26, 1.37, 48.59], [-1.75, 3.62, 47.08], [4.34, 2.5, 45.48], [0.17, 2.53, 45.48], [-1.76, 5.84, 45.47], [2.25, 5.93, 45.5], [-1.76, 3.62, 42.34], [0.17, 0.14, 42.4], [4.3, 0.11, 42.39], [2.26, 3.69, 42.4], [2.25, 5.93, 40.85], [0.32, 4.79, 39.3], [4.2, 4.83, 39.3], [6.23, 1.24, 39.3], [2.25, 1.31, 39.35], [2.32, 5.76, 36.38], [4.45, 2.06, 35.59], [0.55, 2.39, 36.45], [-1.67, 5.82, 35.71], [3.13, 0.58, 33.92], [-2.18, 5.84, 31.6], [1.88, 5.79, 31.59], [4.02, 2.46, 31.59], [-0.61, 2.98, 33.42]], "relaxed_positions_A": [[2.01, 1.16, 8.96], [0.01, 2.31, 9.74], [0.01, 2.31, 12.18], [0.01, 0.0, 13.0], [0.0, 0.0, 15.45], [2.0, 1.15, 16.27], [2.0, 1.15, 18.72], [0.0, 2.31, 19.53], [0.0, 2.31, 21.98], [0.0, 0.0, 22.8], [-0.01, 0.01, 25.25], [1.99, 1.17, 26.08], [1.85, 1.25, 28.54], [-0.01, 2.3, 29.81], [2.01, 1.16, 7.41], [0.01, 4.62, 8.96], [-1.99, 5.78, 9.74], [-1.99, 5.78, 12.18], [-1.99, 3.47, 13.0], [-2.0, 3.46, 15.45], [0.0, 4.62, 16.27], [0.0, 4.62, 18.72], [-2.0, 5.77, 19.53], [-2.0, 5.77, 21.98], [-2.0, 3.46, 22.8], [5.99, 3.46, 25.25], [-0.02, 4.62, 26.09], [0.01, 4.46, 28.56], [-1.96, 5.82, 29.17], [0.01, 4.62, 7.41], [6.01, 1.16, 8.96], [4.01, 2.31, 9.74], [4.01, 2.31, 12.18], [4.01, 0.0, 13.0], [4.0, 0.0, 15.45], [6.0, 1.15, 16.27], [6.0, 1.15, 18.72], [4.0, 2.31, 19.53], [4.0, 2.31, 21.98], [4.0, 0.0, 22.8], [-0.01, 6.93, 25.27], [5.99, 1.16, 26.09], [6.14, 1.21, 28.55], [4.01, 2.25, 29.17], [6.01, 1.16, 7.41], [4.01, 4.62, 8.96], [2.01, 5.78, 9.74], [2.01, 5.78, 12.18], [2.01, 3.47, 13.0], [2.0, 3.46, 15.45], [4.0, 4.62, 16.27], [4.0, 4.62, 18.72], [2.0, 5.77, 19.53], [2.0, 5.77, 21.98], [2.0, 3.46, 22.8], [1.98, 3.47, 25.25], [3.99, 4.63, 26.06], [4.01, 4.62, 28.54], [1.96, 5.78, 29.21], [4.01, 4.62, 7.41], [2.26, 1.3, 48.15], [0.19, 4.76, 48.4], [4.28, 4.74, 48.4], [6.26, 1.35, 48.41], [-1.75, 3.61, 46.91], [4.34, 2.49, 45.3], [0.17, 2.51, 45.31], [-1.76, 5.82, 45.3], [2.25, 5.92, 45.33], [-1.76, 3.61, 42.17], [0.17, 0.13, 42.22], [4.3, 0.09, 42.22], [2.26, 3.68, 42.22], [2.24, 5.92, 40.67], [0.32, 4.78, 39.13], [4.2, 4.82, 39.13], [6.23, 1.23, 39.13], [2.24, 1.3, 39.18], [2.33, 5.74, 36.18], [4.44, 2.09, 35.5], [0.6, 2.36, 36.3], [-1.65, 5.79, 35.62], [3.16, 0.56, 33.86], [-2.25, 5.86, 31.62], [1.84, 5.82, 31.6], [3.98, 2.51, 31.61], [-0.64, 2.98, 33.3]], "largest_force_eV_per_A": 0.024}, "notes_on_the_results": {"warnings": ["Alone, the slab of Ge has states deep in its gap, as a face that isn't fully reconstructed does. Its bare levels, the dipole and the work may therefore be far from a real surface's, and so may the line-up where the crystals hardly bond.", "The joined cell has rearranged, moving an atom of Br in Cs₂TeBr₆ by 2.5 Å, and another search could end elsewhere.", "The crystals have begun to react or mix, and the values include that. These atoms have lost at least half of their shortest bonds to their own crystal, and are bonded to the other: 1 Br of Cs₂TeBr₆ (from Te to Ge).", "In the joined cell, through much of the slab of Cs₂TeBr₆, some distances between neighbours have changed by about 0.5 Å beyond any strain, so it may no longer have the structure that is named."]}, "run_times": ["structure search with the learned potential PET-MAD and D3 (87 atoms): 110 s on 16 vCPUs (Intel Xeon).", "r²SCAN+rVV10 potentials and edges of a bulk crystal in our DFT code, 2 runs (2 to 9 atoms): 3 to 5 s each on 16 vCPUs (AMD EPYC).", "HSE06 band edges of a bulk crystal in our DFT code, 2 runs (2 to 9 atoms): 4 to 14 s each on 16 vCPUs (AMD EPYC).", "r²SCAN+rVV10 relaxation of a slab in our DFT code, 3 runs (27 to 87 atoms): 23 to 166 s each on 16 vCPUs (AMD EPYC).", "r²SCAN+rVV10 single point of a slab in our DFT code, 3 runs (27 to 87 atoms): 29 to 149 s each on 16 vCPUs (AMD EPYC)."]}